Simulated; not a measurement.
{"formula": "Ra2BiF8", "space_group": "Imm2", "property": "orbital make-up of the electronic states", "method": {"name": "r²SCAN, with Löwdin's projections of the states", "program": "our DFT code", "known_error": "In our tests on 61 crystals, our DFT code and VASP agreed within 0.05 eV on a centre and 1 point on a share nine times in ten, but another choice of orbitals often changes a share by 10 to 60% of itself, and typically moves a centre by 0.1 eV, or by 0.3 for an early metal's d and 0.7 for a metal's p."}, "notes": ["Our DFT code projects the states on free atoms' orbitals, made orthogonal by Löwdin's method, and our own script averages over energy, so counts and shares are approximate.", "A shell's centre is the mean energy of the middle 80% of its filled states, over all its element's atoms, and its marks are the means around their 10% and 90% points. Its count includes its share of the bonds, so a formally empty shell has one too.", "What a shell has below the lowest energy that is counted, as in the 2s bands of N, O and F, is left out, so its count can be short.", "Energies are from the valence-band top, and states are counted down to −12 eV, or −17 for Bi 6s. A shell may have gaps between its marks, so its centre is a mean and needn't be a level. Weight in a distant band can pull a mark far out, and the centre too.", "The shares of the highest filled and the lowest empty state are means over any states that are degenerate with them. Those within 0.3 eV can differ, since a flatter band nearby can outweigh that state.", "The rest of the states lies in shells that aren't named, such as most elements' outer s, or in no orbital, as between the atoms. Most metals' empty p shells aren't projected on, so their neighbours' counts and shares take in part of that weight.", "The empty d shell of Ra is projected on for the shares, and not for the counts.", "The d shell of Ra is wide enough to take in part of the neighbours' states, so its weight in the filled states can be too high.", "These states are calculated without spin–orbit coupling, which would split Bi 6p.", "The remaining notes are on the crystal's structure and ground state.", "Nearly all the compounds of Ra from which the hull is built are copies of like elements' compounds, so a missing competing phase is likelier than usual.", "r²SCAN can choose the wrong magnetic order, or give one to a crystal that really has none."], "caution": "The crystal's structure or ground state is in some doubt; see the notes after the results.", "structure": {"cell": {"a": 5.725, "b": 13.393, "c": 4.696}, "sites": [["Ra", "4d", 0, 0.3192, 0], ["Bi", "2a", 0, 0, 0.1277], ["F", "4c", 0.2357, 0, 0.4795], ["F", "4d", 0, 0.2057, 0.483], ["F", "8e", 0.2586, 0.3838, 0.4986]], "relaxed_in": "r²SCAN", "starting_structure": "a guess, made by putting other elements into another crystal's structure, with its cell estimated from like compounds, by learned potentials and a fit to DFT's volumes"}, "values": {"filled_shells": {"Bi 6s": {"electrons_per_atom": 1.5, "centre_eV": -7.93, "lower_mark_eV": -9.6, "upper_mark_eV": -0.1}, "Bi 6p": {"electrons_per_atom": 0.9, "centre_eV": -4.54, "lower_mark_eV": -4.9, "upper_mark_eV": -3.8}, "F 2p": {"electrons_per_atom": 5.7, "centre_eV": -2.54, "lower_mark_eV": -4.6, "upper_mark_eV": -1.1}}, "shares_within_0.3_eV_of_the_valence_band_top_percent": {"F 2p": 68, "Bi 6s": 27, "Ra 6d": 1, "Bi 6p": 1, "the rest": 3}, "shares_within_0.3_eV_of_the_conduction_band_bottom_percent": {"F 2p": 66, "Bi 6s": 29, "Ra 6d": 2, "the rest": 3}, "shares_of_the_highest_filled_state_percent": {"F 2p": 69, "Bi 6s": 27, "Ra 6d": 1, "Bi 6p": 1, "the rest": 2}, "shares_of_the_lowest_empty_state_percent": {"F 2p": 65, "Bi 6s": 29, "Ra 6d": 1, "the rest": 4}}, "ground_state": {"method": "r²SCAN", "program": "our DFT code", "energy_above_hull_meV_per_atom": 12, "magnetic_order": "antiferromagnetic"}, "notes_on_the_results": {"notes": ["The remaining notes are on the crystal's structure and ground state.", "Each spin is spread over several atoms or lies between them. The spin density's absolute value adds up to 1.07 μB per formula unit, and the moments within atomic spheres, without their signs, to 0.82. The state that counts as parallel spins has a net moment of 1.00 μB per formula unit.", "Where a spin is spread over several atoms, as here, the gap in r²SCAN was typically about half of HSE06's in our tests.", "By the formula's charges, its Bi has a partly filled s shell, so in the real crystal those ions may split into two valences, and have no moments. In our tests the lowest forms of BaBiO₃, SrBiO₃ and BiO₂ had two Bi sites and no moments."]}, "run_times": {"this_property": ["Our DFT code, r²SCAN single point with density of states, 2 runs (22 atoms, 100 k-points, 648-point k-mesh for the density of states, spin-polarised): 9.3 to 11 min each on 16 vCPUs (Intel Xeon).", "Of these, the runs added for the analysis of the shells (methods run: r²SCAN) used 2.8 vCPU-hours.", "Of these, the runs added for the analysis of the band edges (methods run: r²SCAN) used 2.5 vCPU-hours.", "A calculation may also rest on runs that weren't added for it."]}}